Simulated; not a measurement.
{"material": "amorphous Ge₁₄Si₁₁Se₇₅", "family": "chalcogenide glasses", "design": {"Ge": 14, "As": 0, "Sb": 0, "Si": 11, "Ga": 0, "chalcogens": {"Se": 100}}, "nominal_atomic_percent": {"Ge": 14, "Si": 11, "Se": 75.0}, "method": "One small cell of this glass, which a learned potential quenched from the melt. r²SCAN-D3 in the DFT code relaxed the atoms without spin, in a cell whose volume the potential had set, and HSE06 was run on the result. A gap lies between a cell's highest filled and lowest empty levels at Γ. The gap without tail states leaves about four orbitals per hundred atoms out of each band. The formation energy is from the elements' crystals, with no correction. The quench is many orders of magnitude faster than any real melt's, and the glass has no hydrogen or pores, so a deposited film may be denser or lighter. This composition may crystallise or unmix when it is really melted. In tests r²SCAN-D3 lowered the potential's resting cells by 20 to 75 meV/atom, so the potential's structures are approximate.", "check_against_measurements": "None of these values has been checked against measurements.", "atoms_in_the_cell": {"Ge": 11, "Se": 60, "Si": 9}, "shows_crystalline_order": false, "formation_energy_ev_per_atom": -0.21, "r2scan_gap_ev": 1.495, "r2scan_gap_without_tail_states_ev": 1.874, "hse06_gap_ev": 2.116, "hse06_gap_without_tail_states_ev": 2.52, "relaxation": {"converged": true, "steps": 14, "energy_change_ev": -1.396, "largest_force_left_ev_per_angstrom": 0.052}, "structure_from_the_learned_potential": {"cubic_cell_side_angstrom": 13.862, "positions_angstrom": {"Ge": [[3.015, 3.857, 12.894], [0.195, 2.052, 11.691], [4.843, 12.924, 13.856], [3.142, 9.306, 7.82], [10.051, 6.092, 11.007], [11.712, 3.394, 9.272], [11.096, 8.06, 0.277], [4.137, 7.418, 11.627], [5.822, 0.833, 7.956], [3.451, 1.22, 6.128], [6.01, 10.785, 2.512]], "Se": [[4.716, 12.931, 11.466], [3.523, 0.4, 8.36], [4.972, 10.383, 8.915], [3.473, 6.121, 13.504], [9.388, 1.993, 6.944], [4.616, 6.408, 9.559], [13.311, 8.275, 13.317], [0.098, 11.964, 0.367], [10.568, 3.79, 11.32], [2.981, 3.576, 6.142], [3.782, 7.52, 6.398], [0.785, 3.4, 13.552], [7.007, 12.942, 2.715], [12.682, 11.263, 11.023], [8.835, 1.552, 3.416], [4.271, 7.642, 2.731], [11.278, 4.778, 7.359], [6.878, 9.115, 8.296], [1.236, 1.882, 3.432], [7.331, 13.052, 8.767], [11.172, 7.196, 2.491], [3.351, 3.276, 10.618], [5.961, 4.14, 3.097], [10.993, 1.226, 8.485], [1.53, 8.595, 9.465], [2.576, 9.228, 11.466], [10.549, 10.368, 0.238], [6.459, 3.02, 8.685], [12.009, 0.092, 4.859], [1.938, 0.038, 4.729], [2.093, 11.038, 6.521], [8.255, 5.983, 9.425], [5.731, 0.838, 5.583], [3.378, 0.691, 0.954], [12.531, 5.4, 1.843], [0.197, 3.363, 9.712], [4.609, 2.585, 0.32], [1.537, 0.103, 11.356], [7.126, 13.424, 0.41], [5.672, 2.882, 10.885], [7.022, 13.327, 11.085], [11.644, 10.118, 4.363], [10.982, 3.67, 1.524], [7.634, 9.181, 1.816], [13.435, 7.798, 6.82], [9.319, 6.831, 13.14], [9.968, 8.265, 7.272], [7.383, 7.084, 4.925], [5.599, 10.482, 4.841], [12.083, 11.32, 7.633], [12.052, 7.157, 10.231], [8.945, 12.369, 5.709], [10.11, 3.534, 3.681], [12.081, 0.896, 12.319], [0.895, 3.511, 5.075], [6.326, 8.294, 12.0], [6.372, 4.979, 5.245], [7.134, 5.579, 1.635], [4.236, 10.825, 0.936], [1.956, 10.0, 4.424]], "Si": [[9.807, 0.551, 5.229], [13.533, 13.0, 12.237], [3.971, 8.91, 4.601], [12.626, 10.453, 13.165], [11.19, 11.967, 5.624], [6.6, 7.485, 9.894], [11.678, 6.916, 7.997], [11.813, 9.356, 6.505], [6.554, 7.453, 2.822]]}}, "structure_relaxed_by_dft": {"cubic_cell_side_angstrom": 13.862, "positions_angstrom": {"Ge": [[2.9, 3.884, 12.758], [0.189, 1.899, 11.463], [5.051, 12.98, 13.681], [3.016, 9.292, 7.73], [10.052, 6.225, 11.032], [11.583, 3.338, 9.271], [10.96, 8.094, 0.512], [4.049, 7.493, 11.73], [5.986, 0.91, 7.903], [3.64, 1.274, 5.931], [6.067, 10.812, 2.533]], "Se": [[4.987, 12.453, 11.372], [3.657, 0.42, 8.154], [4.908, 10.502, 8.568], [3.156, 6.143, 13.472], [9.213, 2.085, 6.885], [4.552, 6.435, 9.693], [13.208, 8.234, 13.649], [13.847, 12.033, 0.42], [10.672, 3.97, 11.363], [3.113, 3.606, 5.705], [3.749, 7.559, 6.314], [0.679, 3.294, 13.316], [7.104, 12.953, 2.605], [12.595, 11.067, 11.171], [9.139, 1.737, 3.356], [4.155, 7.717, 2.635], [11.229, 4.769, 7.403], [6.789, 9.108, 8.359], [1.373, 1.836, 3.231], [7.372, 12.933, 8.6], [10.734, 7.286, 2.736], [3.236, 3.188, 10.532], [5.483, 4.243, 3.288], [10.438, 1.288, 8.724], [1.476, 8.68, 9.501], [2.582, 9.374, 11.431], [10.413, 10.388, 0.312], [6.528, 2.977, 8.947], [12.182, 0.289, 5.214], [2.153, 0.031, 4.54], [1.867, 10.934, 6.352], [8.174, 6.085, 9.561], [6.013, 1.167, 5.537], [3.526, 0.674, 0.817], [12.609, 5.873, 2.799], [0.079, 3.047, 9.397], [4.444, 2.78, 0.385], [1.476, 13.779, 11.235], [7.324, 13.407, 0.324], [5.487, 2.488, 10.953], [7.289, 12.978, 10.909], [11.995, 10.34, 4.369], [11.923, 3.796, 2.04], [7.614, 9.044, 2.006], [13.523, 7.79, 6.924], [9.399, 6.69, 13.247], [10.084, 8.114, 6.834], [7.111, 6.988, 4.983], [5.463, 10.581, 4.819], [11.963, 11.269, 7.736], [11.905, 7.442, 10.181], [9.112, 12.442, 5.51], [10.479, 3.575, 3.935], [12.034, 0.825, 12.127], [0.897, 3.3, 4.976], [6.24, 8.343, 12.18], [6.756, 4.622, 5.214], [6.84, 5.354, 1.681], [4.329, 10.969, 0.92], [1.794, 9.876, 4.252]], "Si": [[9.944, 0.677, 5.213], [13.474, 12.895, 12.187], [3.867, 8.963, 4.514], [12.539, 10.409, 13.352], [11.367, 12.083, 5.703], [6.503, 7.596, 10.051], [11.66, 6.926, 7.976], [11.948, 9.385, 6.44], [6.416, 7.284, 2.834]]}}, "run_times": ["a learned potential's quench at 0.5 K/ps in LAMMPS, 4 melts to a run, 4 runs (400 atoms): 5,060 to 5,116 s each on 4 vCPUs (AMD EPYC).", "a learned potential's quench of 6 small cells in LAMMPS (80 atoms): 242 s on 4 vCPUs (AMD EPYC).", "r²SCAN-D3 relaxation, 6 runs (80 atoms): 177 to 484 s each on 16 vCPUs (AMD EPYC, Intel Xeon).", "r²SCAN-D3 single point, 6 runs (80 atoms): 11 to 23 s each on 16 vCPUs (AMD EPYC, Intel Xeon).", "HSE06 single point, 6 runs (80 atoms): 39 to 93 s each on 16 vCPUs (AMD EPYC, Intel Xeon)."]}